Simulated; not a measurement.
{"title": "N dissolved in NiSi, between its sites and at its vacancies", "series": ["Light impurities in NiSi, at Ni vacancies", "Light impurities in NiSi, at Si vacancies", "Light impurities in NiSi, between the sites", "N in silicides, at vacancies", "N in silicides, between the sites"], "method": "Plane-wave PAW DFT in VASP 6.6.1, in a neutral periodic cell of the ideal crystal, of fixed size, with no spin–orbit coupling. The supercells have no spin, though PBEsol tested the guest's main structures for a moment. The learned potentials PET-MAD-S 1.6 and PET-OMat-S 1.0 proposed structures and shaped the optimiser's steps, and give none of the values. r²SCAN relaxed them with quicker settings: a coarse 2×2×2 k-mesh, a smearing of 0.2 eV, a cutoff of 400 eV, and softer PAW datasets, some with fewer semicore shells. Those also gave the guest's force constants, by central differences with the host held still. Its final energies are single points at 500 eV, with the recommended or harder datasets, on a 5×5×5 mesh in the coarse mesh's density (Harris's energy), extrapolated from a smearing of 0.1 eV to none. For those each structure was given any symmetry that it had within 0.1 Å, and stretched to those datasets' lattice, which was relaxed at 800 eV. r²SCAN+rVV10, PBEsol and RPBE gave single points at those structures on the coarse mesh, stretched to each one's own lattice (for r²SCAN+rVV10 only to first order, by the pressure), and take r²SCAN's correction for the mesh and its force constants. Each relaxed its own gases and elements.", "search": "Each potential relaxed the guest from starts all over the crystal and within 2.8 Å of each vacancy, and shook the lowest forms. Forms with a neighbour of another element in the vacancy, and the guest at that neighbour's site, were also sought. r²SCAN screened the unlike low ones by single points, and relaxed the likeliest. A lower form can be missed, and the guest meets no other defect or guest. Twenty random cases were searched again, harder and from another seed but with the same potentials. They gave no lower interstitial, and one trap that was 0.04 eV lower. ", "definitions": "A solution energy is that of putting one guest atom in the crystal, in the lowest form found, and is positive where that costs energy. It's static unless it has the zero-point energies, of the guest and the gas alone. At a vacancy the guest may take the empty site or lie beside it, and the removed atom joins its own pure element (face-centred cubic Ni; diamond-cubic Si), so those energies are lower in a crystal that is poor in that element, and the sites are not for one equilibrium. A binding energy is that gained when an interstitial guest meets a vacancy that is already there. A solubility is the guests per host atom in equilibrium with 1 bar of each named gas, for an ideal gas and guests that don't meet. Above about −2 it only says how far the guest's activity must fall for the solution to be dilute, and any compound that the guest forms with the host would cap it. Values at a temperature count the guest's own harmonic vibrations and its equivalent places, but not the host's vibrations, expansion, melting or changes of phase, which can be worth a decade or two. A relaxation volume is the defect's swelling of the crystal at a fixed shape: the rise in the cell's pressure times its volume, over the bulk modulus for an even scaling of the perfect crystal. A free crystal's can differ much where the crystal is anisotropic or its atoms shift under pressure, and a small one even in sign. The strain energy is roughly what the even swelling would release, and hasn't been taken off.", "known_errors": "We found no sound measurement for this sort of guest and host, so these values are unchecked. In tests, a still finer mesh moved solution and binding energies by up to 0.07 eV (6%) in eight cases, harder datasets at 600 eV by up to 0.04 eV (1%) in six, and a self-consistent density moved five solution energies by up to 0.03 eV (1%). Seventeen metals' vacancies were within 3% of a second program's. The fine mesh's own correction can be 0.6 eV (20 to 60%), so the other methods, which borrow it, aren't wholly independent. The cell's size wasn't tested. Relaxation volumes come from the coarse mesh, and were up to 12% off for five interstitials, and probably about 20% for copper's vacancy, though one doubtful test gave 50%.", "host": {"name": "NiSi", "structure": "MnP type", "space_group": "Pnma (62)", "r²SCAN lattice constants, Å": [5.109, 3.343, 5.572], "r²SCAN bulk modulus, under a uniform stretch with no relaxation, GPa": 191, "supercell": "96 sites, about 11 Å or more from their images", "formation energy, eV per atom": {"r²SCAN": -0.48, "r²SCAN+rVV10": -0.49, "PBEsol": -0.59, "RPBE": -0.47}, "r²SCAN mean Bader charges, e": {"Ni": -0.55, "Si": 0.55}}, "forms": {"as an interstitial": {"solution energy, eV": {"from N₂ gas": {"static": {"r²SCAN": 1.86, "r²SCAN+rVV10": 1.76, "PBEsol": 1.74, "RPBE": 2.23}, "with zero-point energies": {"r²SCAN": 1.89, "r²SCAN+rVV10": 1.8, "PBEsol": 1.78, "RPBE": 2.27}}, "from NH₃, leaving H₂": {"static": {"r²SCAN": 2.85, "r²SCAN+rVV10": 2.76, "PBEsol": 2.97, "RPBE": 3.05}, "with zero-point energies": {"r²SCAN": 2.44, "r²SCAN+rVV10": 2.35, "PBEsol": 2.58, "RPBE": 2.66}}}, "agreement": "r²SCAN, r²SCAN+rVV10, PBEsol and RPBE put the static solution energy from N₂ gas from 1.74 to 2.23 eV, a spread of 26% of r²SCAN's value.", "log₁₀ of the solubility in this form": {"under N₂": {"100 °C": {"r²SCAN": -30.1, "r²SCAN+rVV10": -28.9, "PBEsol": -28.6, "RPBE": -35.2}, "400 °C": {"r²SCAN": -18.9, "r²SCAN+rVV10": -18.2, "PBEsol": -18.1, "RPBE": -21.7}, "800 °C": {"r²SCAN": -13.6, "r²SCAN+rVV10": -13.2, "PBEsol": -13.1, "RPBE": -15.4}}, "under NH₃ and H₂": {"100 °C": {"r²SCAN": -33.4, "r²SCAN+rVV10": -32.2, "PBEsol": -35.2, "RPBE": -36.3}, "400 °C": {"r²SCAN": -18.1, "r²SCAN+rVV10": -17.5, "PBEsol": -19.1, "RPBE": -19.8}, "800 °C": {"r²SCAN": -10.9, "r²SCAN+rVV10": -10.5, "PBEsol": -11.5, "RPBE": -11.9}}}, "r²SCAN's lowest form": {"form": "The guest lies 1.48 Å from the nearest site, which is one of Si.", "guest's nearest atoms' distances, Å": {"Si": [1.71, 1.82], "Ni": [1.94, 1.99, 1.99]}, "guest's Bader charge, e": -1.94, "guest's Bader volume, Å³": 10.6, "quanta of the guest's vibrations, meV": [64, 67, 92], "relaxation volume, Å³": 8.9, "strain energy of the fixed cell, eV": 0.04, "atoms around the guest (x y z from it, Å)": "Si -1.70 0.00 -0.19; Si 1.08 0.00 1.46; Ni 0.28 0.00 -1.92; Ni 0.18 1.94 0.39; Ni 0.18 -1.94 0.39; Si 1.85 1.75 -1.23; Si 1.85 -1.75 -1.23; Si -0.74 1.75 2.53; Si -0.74 -1.75 2.53; Ni -2.44 1.76 1.01; Ni -2.44 -1.76 1.01; Ni 2.70 1.68 0.97; Ni 2.70 -1.68 0.97; Ni -2.29 0.00 -2.44"}}, "at the Ni vacancy": {"lone vacancy's formation energy, eV": {"r²SCAN": 2.09, "r²SCAN+rVV10": 2.12, "PBEsol": 2.08, "RPBE": 1.93}, "solution energy, with the making of the vacancy, eV": {"from N₂ gas": {"static": {"r²SCAN": 1.97, "r²SCAN+rVV10": 1.9, "PBEsol": 2.01, "RPBE": 2.35}, "with zero-point energies": {"r²SCAN": 2.01, "r²SCAN+rVV10": 1.93, "PBEsol": 2.04, "RPBE": 2.39}}, "from NH₃, leaving H₂": {"static": {"r²SCAN": 2.97, "r²SCAN+rVV10": 2.9, "PBEsol": 3.24, "RPBE": 3.17}, "with zero-point energies": {"r²SCAN": 2.56, "r²SCAN+rVV10": 2.49, "PBEsol": 2.84, "RPBE": 2.78}}}, "binding energy, eV": {"static": {"r²SCAN": 1.98, "r²SCAN+rVV10": 1.98, "PBEsol": 1.82, "RPBE": 1.81}, "with zero-point energies": {"r²SCAN": 1.98, "r²SCAN+rVV10": 1.99, "PBEsol": 1.82, "RPBE": 1.81}}, "agreement": "r²SCAN, r²SCAN+rVV10, PBEsol and RPBE put the static binding energy from 1.81 to 1.98 eV, a spread of 9% of r²SCAN's value.", "log₁₀ of the vacancies per host atom that would trap half of the guests": {"100 °C": {"r²SCAN": -27.0, "r²SCAN+rVV10": -27.1, "PBEsol": -24.9, "RPBE": -24.8}, "400 °C": {"r²SCAN": -15.1, "r²SCAN+rVV10": -15.2, "PBEsol": -13.9, "RPBE": -13.9}, "800 °C": {"r²SCAN": -9.6, "r²SCAN+rVV10": -9.6, "PBEsol": -8.9, "RPBE": -8.8}}, "in r²SCAN": {"form": "The guest lies 1.02 Å from the nearest site, which is one of Ni. Site with no atom of its own within 0.7 Å: Ni (1.0 Å from the guest).", "guest's nearest atoms' distances, Å": {"Si": [1.8, 1.82, 1.82], "Ni": [1.93]}, "guest's Bader charge, e": -2.19, "guest's Bader volume, Å³": 12.6, "quanta of the guest's vibrations, meV": [62, 78, 81], "relaxation volume, Å³": 2.6, "strain energy of the fixed cell, eV": 0.0, "atoms around the guest (x y z from it, Å)": "Si 0.25 0.00 1.78; Si 0.02 -1.59 -0.88; Si 0.02 1.59 -0.88; Ni 1.89 0.00 -0.42; Si -2.04 0.00 -1.98; Si -2.55 -1.67 0.94; Si -2.55 1.67 0.94; Si 2.60 -1.65 0.94; Si 2.60 1.65 0.94; Ni -0.92 -1.80 2.54; Ni -0.92 1.80 2.54; Ni 1.69 -1.67 -2.44; Ni 1.69 1.67 -2.44; Ni -0.95 -3.27 0.35; Ni -0.95 3.27 0.35"}}, "at the Si vacancy": {"lone vacancy's formation energy, eV": {"r²SCAN": 1.69, "r²SCAN+rVV10": 1.82, "PBEsol": 2.12, "RPBE": 1.55}, "solution energy, with the making of the vacancy, eV": {"from N₂ gas": {"static": {"r²SCAN": 2.87, "r²SCAN+rVV10": 2.85, "PBEsol": 3.06, "RPBE": 3.12}, "with zero-point energies": {"r²SCAN": 2.91, "r²SCAN+rVV10": 2.89, "PBEsol": 3.11, "RPBE": 3.16}}, "from NH₃, leaving H₂": {"static": {"r²SCAN": 3.86, "r²SCAN+rVV10": 3.85, "PBEsol": 4.29, "RPBE": 3.94}, "with zero-point energies": {"r²SCAN": 3.46, "r²SCAN+rVV10": 3.45, "PBEsol": 3.9, "RPBE": 3.55}}}, "binding energy, eV": {"static": {"r²SCAN": 0.68, "r²SCAN+rVV10": 0.73, "PBEsol": 0.8, "RPBE": 0.66}, "with zero-point energies": {"r²SCAN": 0.67, "r²SCAN+rVV10": 0.73, "PBEsol": 0.79, "RPBE": 0.66}}, "agreement": "r²SCAN, r²SCAN+rVV10, PBEsol and RPBE put the static binding energy from 0.66 to 0.80 eV, a spread of 21% of r²SCAN's value.", "log₁₀ of the vacancies per host atom that would trap half of the guests": {"100 °C": {"r²SCAN": -9.7, "r²SCAN+rVV10": -10.4, "PBEsol": -11.3, "RPBE": -9.4}, "400 °C": {"r²SCAN": -5.6, "r²SCAN+rVV10": -6.0, "PBEsol": -6.5, "RPBE": -5.5}, "800 °C": {"r²SCAN": -3.7, "r²SCAN+rVV10": -4.0, "PBEsol": -4.3, "RPBE": -3.6}}, "in r²SCAN": {"form": "The guest lies 1.05 Å from the nearest site, which is one of Ni. Site with no atom of its own within 0.7 Å: Ni (1.1 Å from the guest). An atom of Ni (1.9 Å from the guest) stands on a site of Si.", "guest's nearest atoms' distances, Å": {"Si": [1.75, 1.75], "Ni": [1.88, 1.88]}, "guest's Bader charge, e": -1.9, "guest's Bader volume, Å³": 11.5, "quanta of the guest's vibrations, meV": [66, 73, 93], "relaxation volume, Å³": 0.5, "strain energy of the fixed cell, eV": 0.0, "atoms around the guest (x y z from it, Å)": "Si -0.01 -1.48 0.95; Si -0.29 0.20 -1.72; Ni -1.81 0.23 0.45; Ni 0.50 1.64 0.78; Si 1.91 0.31 1.97; Si -2.58 -1.43 -0.86; Ni 0.95 -1.60 -2.47; Si 2.59 -1.48 -0.88; Si 2.46 1.88 -0.76; Si -2.53 1.90 -0.82; Ni 0.99 -3.12 -0.30; Ni 0.92 2.02 -2.43; Ni -1.67 -1.44 2.52"}}}, "run_times": ["a perfect crystal, relaxed in r²SCAN in VASP, 4 runs (1 to 8 atoms): 64 to 976 s each on 32 vCPUs (AMD EPYC, Intel Xeon).", "a perfect crystal, relaxed in PBEsol in VASP, 3 runs (1 to 8 atoms): 35 to 882 s each on 32 vCPUs (AMD EPYC, Intel Xeon).", "a perfect crystal, relaxed in RPBE in VASP, 3 runs (1 to 8 atoms): 33 to 1,000 s each on 32 vCPUs (AMD EPYC, Intel Xeon).", "a perfect crystal, relaxed in r²SCAN+rVV10 in VASP, 3 runs (1 to 8 atoms): 77 to 1,468 s each on 32 vCPUs (AMD EPYC, Intel Xeon).", "a reference gas, relaxed in r²SCAN in VASP, with its vibrations, 3 runs (2 to 4 atoms): 197 to 542 s each on 16 vCPUs (AMD EPYC).", "a reference gas, relaxed in PBEsol in VASP, with its vibrations, 3 runs (2 to 4 atoms): 131 to 211 s each on 16 vCPUs (AMD EPYC).", "a reference gas, relaxed in RPBE in VASP, with its vibrations, 3 runs (2 to 4 atoms): 90 to 210 s each on 16 vCPUs (AMD EPYC).", "a reference gas, relaxed in r²SCAN+rVV10 in VASP, with its vibrations, 3 runs (2 to 4 atoms): 550 to 1,448 s each on 16 vCPUs (AMD EPYC).", "single points in r²SCAN and r²SCAN+rVV10 in VASP, with Bader charges by critic2, and r²SCAN's levels on the fine mesh, 12 runs (95 to 97 atoms): 2,039 to 4,673 s each on 32 vCPUs (AMD EPYC, Intel Xeon).", "a PBEsol single point in VASP, on the coarse mesh, 12 runs (95 to 97 atoms): 348 to 682 s each on 16 vCPUs (AMD EPYC, Intel Xeon).", "a RPBE single point in VASP, on the coarse mesh, 12 runs (95 to 97 atoms): 518 to 715 s each on 16 vCPUs (AMD EPYC, Intel Xeon).", "a search for forms and paths with the learned potential PET-MAD-S 1.6, which only proposes structures (97 atoms): 2,083 s on 8 vCPUs (Intel Xeon).", "a search for forms and paths with the learned potential PET-OMat-S 1.0, which only proposes structures (97 atoms): 1,188 s on 8 vCPUs (AMD EPYC).", "the choice of the next runs, with any further paths from the learned potential PET-MAD-S 1.6, 12 runs: 2 to 480 s each on 4 vCPUs (AMD EPYC, Intel Xeon).", "a r²SCAN single point in VASP, to screen a proposed structure, 48 runs (95 to 97 atoms): 423 to 1,069 s each on 16 vCPUs (AMD EPYC, Intel Xeon).", "a r²SCAN relaxation in VASP, with the guest's force constants, 13 runs (96 to 97 atoms): 1,110 to 3,317 s each on 32 vCPUs (AMD EPYC, Intel Xeon).", "a r²SCAN search for a saddle in VASP, with the guest's force constants and a descent to its ends, 9 runs (97 atoms): 2,747 to 4,966 s each on 32 vCPUs (AMD EPYC, Intel Xeon).", "PBEsol single points in VASP, with and without spin, 4 runs (96 to 97 atoms): 1,020 to 1,665 s each on 16 vCPUs (AMD EPYC, Intel Xeon).", "a search for single sites' forms with the learned potential PET-MAD-S 1.6, which only proposes structures, 2 runs (95 atoms): 472 to 602 s each on 4 vCPUs (AMD EPYC).", "a search for single sites' forms with the learned potential PET-OMat-S 1.0, which only proposes structures, 2 runs (95 atoms): 325 to 388 s each on 4 vCPUs (AMD EPYC).", "a r²SCAN relaxation in VASP, 2 runs (95 atoms): 648 to 865 s each on 32 vCPUs (AMD EPYC).", "a search for the guest's forms at a vacancy with the learned potential PET-MAD-S 1.6, which only proposes structures, 4 runs (96 atoms): 199 to 315 s each on 8 vCPUs (AMD EPYC, Intel Xeon).", "a search for the guest's forms at a vacancy with the learned potential PET-OMat-S 1.0, which only proposes structures, 2 runs (96 atoms): 136 to 149 s each on 8 vCPUs (AMD EPYC)."]}